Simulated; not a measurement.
{"material": "P-4m2 AlGaAs₂(100) [zincblende (110)] on Pnma Ca₃SiO(100)", "family": "junctions of semiconductors and insulators", "design": {"substrate": "Ca3SiO", "film": "AlGaAs2", "fit": 1}, "method": "One abrupt interface between two stoichiometric slabs in vacuum, at 0 K, with the film strained to the substrate. Indices are on the axes of each space group's standard setting. Each crystal was relaxed beforehand in r²SCAN+rVV10 in VASP. The learned potential PET-MAD ranked its faces and endings, and with D3 chose the arrangement, and but for magnetic metals and some other magnets set the film's thinning and inner displacements and each slab's far face, which DFT holds as they are. r²SCAN+rVV10 in our DFT code (PAW, 480 eV, dipole correction) relaxed up to 6 Å on each side of the interface, and the same atoms of each slab alone, for up to three pairs of endings. The values are those of the pair with the highest work of separation less the cost of its two cuts, which is the potential's less what the bare slabs gain in DFT. Band edges are those of the unstrained bulk crystals in HSE06, plus any spin–orbit shift from r²SCAN in VASP, lined up by the atoms' potentials in each slab's middle, and followed to the interface along any field there.", "check_against_measurements": {"summary": "The valence offsets were compared with published measurements on 103 pairs, whatever face was measured, and the conduction offsets on 40, many of them derived from measured gaps. They were 0.91 and 0.93 eV off (root mean square). Half of the valence offsets were within 0.38 eV, but 19 missed by over 1 eV, and the worst by 3.9 eV. Sorted afterwards, those with a face that is said to be made neutral by a partly filled plane, or with a warning of a field, did no better than predicting no change, and those with a gap of over 6 eV were about 1.2 eV off. The work and the dipole are unchecked. About a fifth of the library was added after this comparison: most of its magnets, ordered alloys and semimetals, every crystal of over 24 atoms, and those with Pr, Nd or a noble gas.", "properties": {"valence offset": {"bar": "missed, with a mean error in a change of 0.92 eV, against a bar of 0.35 and 1.76 for predicting no change", "least_change_taken_as_resolved": "0.95 eV"}, "conduction offset": {"bar": "missed, with a mean error in a change of 0.70 eV, against a bar of 0.35 and 1.42 for predicting no change", "least_change_taken_as_resolved": "0.95 eV"}}}, "warnings": ["Under this face, AlGaAs₂'s ordered cell has planes with unlike shares of Ga and Al, where a random alloy's are alike. So its bare levels and the values belong to this ordering and ending, and needn't be the alloy's.", "AlGaAs₂ is a small ordered cell, which stands for a crystal whose mixed atoms are usually disordered. Its gap and band edges may differ from a random one's by a few tenths of an eV.", "Nothing tests how far the two crystals would react in time, or whether this interface could be grown. Other faces, endings or oxygen contents can give very different values."], "caution": "Some of these results are doubtful; see the notes after them.", "substrate": {"formula": "Ca3SiO", "space_group": "Pnma", "lattice_lengths_A": [6.632, 9.374, 6.652], "face": "(100)", "cells_in_the_ending": 1, "outer_planes_before_relaxing": "Ca₂, Ca₂Si₂O₂ at 1.7 Å (the cut goes through a plane of Ca₄, and leaves it partly filled, with Ca₂)", "on_the_relaxed_bare_face": "each element's outermost atom lies at a depth of 0.0 Å for Ca, 1.2 Å for O and 1.4 Å for Si", "hse06_gap_eV": 0.55, "r2scan_rvv10_gap_without_spin_orbit_coupling_eV": 0.27, "spin_orbit_coupling_included": false, "bare_ionisation_energy_eV": 1.88, "bare_electron_affinity_eV": 1.33}, "film": {"formula": "AlGaAs2", "space_group": "P-4m2", "lattice_lengths_A": [3.996, 3.996, 5.672], "face": "(100)", "cells_in_the_ending": 1, "outer_planes_before_relaxing": "AlAs, GaAs at 2.0 Å", "on_the_relaxed_bare_face": "each element's outermost atom lies at a depth of 0.0 Å for As, 0.7 Å for Al and 2.2 Å for Ga", "note": "The lattice lengths are the unstrained crystal's, and the bare levels the strained film's.", "hse06_gap_eV": 1.75, "r2scan_rvv10_gap_without_spin_orbit_coupling_eV": 1.46, "spin_orbit_coupling_included": true, "bare_ionisation_energy_eV": 5.25, "bare_electron_affinity_eV": 3.5}, "fit": "3 cells of AlGaAs₂(100) on 1 of Ca₃SiO(100), with [011] along [001], in 62.4 Å² and 142 atoms; the film is strained by −4.0% and −4.4% in the plane and +2.8% along its normal", "values": {"valence_offset_eV": -0.85, "conduction_offset_eV": 0.34, "work_of_separation_J_per_m2": 1.14, "shortest_distance_across_A": 2.29, "interface_dipole_eV": 2.52, "alignment": "straddling (type I), with the lower conduction edge in Ca₃SiO and the higher valence edge in Ca₃SiO"}, "standard_errors": {"work_of_separation_J_per_m2": 0.01, "valence_offset_eV": 0.07, "conduction_offset_eV": 0.07, "interface_dipole_eV": 0.13, "shortest_distance_across_A": 0.02}, "definitions": {"valence_offset_eV": "The film's valence edge less the substrate's.", "conduction_offset_eV": "The film's conduction edge less the substrate's.", "work_of_separation_J_per_m2": "The energy to part the interface into two relaxed slabs, with the film still strained.", "shortest_distance_across_A": "The shortest distance between an atom of the substrate and one of the film.", "interface_dipole_eV": "How far joining raises the film's levels against the substrate's, from where a common vacuum level puts them.", "standard_errors": "Rough allowances for tied endings, a field in a slab, charge in r²SCAN's bands or a semimetal's gap on the k-mesh. They aren't statistical, and leave out the method's own error."}, "search": ["the learned potential PET-MAD, with D3's dispersion, relaxed 128 placings of 6 pairs of endings, and has a work of separation of 1.24 J/m² for this one", "Ca₃SiO ends, before relaxing and in one cell of its face, in Ca₂, Ca₂Si₂O₂ at 1.7 Å (the cut goes through a plane of Ca₄, and leaves it partly filled, with Ca₂)", "AlGaAs₂ ends, before relaxing and in one cell of its face, in AlAs, GaAs at 2.0 Å", "AlGaAs₂'s indices are on its ordered cell's axes, and its (100) is the (110) face of its parent zincblende"], "other_endings": ["in the same DFT with AlGaAs₂ ending in GaAs, AlAs at 2.0 Å, which ranks 0.02 J/m² behind: valence offset −0.72 eV, conduction offset +0.48 eV, dipole +2.78 eV and work of separation 1.13 J/m², with a bare ionisation energy of 5.37 eV for AlGaAs₂ and Ga–Si nearest across (its joined cell's furthest atom, of Ga, moved 2.24 Å; less sure, for a rearranged joined cell)", "in the same DFT with Ca₃SiO ending in Ca₂, Ca₂Si₂O₂ at 1.6 Å (the cut goes through a plane of Ca₄, and leaves it partly filled, with Ca₂), which ranks 0.20 J/m² behind: valence offset −1.14 eV, conduction offset +0.06 eV, dipole +2.17 eV and work of separation 0.91 J/m², with a bare ionisation energy of 1.94 eV for Ca₃SiO and Al–Si nearest across (its joined cell's furthest atom, of Al, moved 1.14 Å)", "another pair of endings ties with the first, in this ranking or in the potential's alone, so its values could have come first"], "bonding": "shortest distance across 2.29 Å (Al–Si, the film's atom first); contacts within 1.17 times their covalent radii and 0.7 Å of both atoms' shortest: Al–Si 3.2 per nm² at 2.29–2.55 Å, As–Ca 11.2 per nm² at 2.90–3.27 Å, Al–Ca 3.2 per nm² at 3.05–3.37 Å, Ga–Ca 1.6 per nm² at 3.43 Å", "structure": {"cell_A": [[6.652, 0.0, 0.0], [0.0, 9.374, 0.0], [0.0, 0.0, 60.48]], "symbols": "Ca Ca Si Ca O O Ca Si Ca Ca Ca Ca Si Ca O O Ca Si Ca Ca Ca Ca Si Ca O O Ca Si Ca Ca Ca Ca Si Ca O O Ca Si Ca Ca Ca Ca Si Ca O O Ca Si Ca Ca Ca Ca Si Ca O O Ca Si Ca Ca Ca Ca Si Ca O O Ca Si Ca Ca Ga As Al As Ga As Al As Ga As Al As Ga As Al As Ga As Al As Ga As Al As Ga As Al As Ga As Al As Ga As Al As Ga As Al As Ga As Al As Ga As Al As Ga As Al As Ga As Al As Ga As Al As Ga As Al As Ga As Al As Ga As Al As", "substrate_atoms": 70, "positions_from_the_learned_potential_A": [[0.98, 4.7, 6.8], [5.63, 0.01, 6.82], [6.6, 7.0, 8.22], [3.2, 2.33, 7.97], [3.0, 4.68, 7.96], [3.62, 9.36, 7.98], [3.45, 7.0, 7.97], [0.02, 2.32, 8.23], [1.6, 9.25, 9.49], [1.73, 4.81, 9.84], [4.89, 0.12, 9.87], [5.02, 4.56, 9.54], [3.32, 7.05, 11.34], [0.2, 2.34, 11.36], [6.64, 4.68, 11.38], [0.02, 9.37, 11.37], [6.45, 7.03, 11.36], [3.34, 2.37, 11.37], [1.71, 9.22, 12.95], [1.71, 4.84, 12.95], [5.03, 0.16, 13.04], [5.03, 4.53, 13.04], [0.0, 7.03, 14.64], [3.11, 2.34, 14.65], [3.33, 4.69, 14.65], [3.33, 0.0, 14.65], [3.54, 7.03, 14.66], [6.65, 2.34, 14.67], [1.62, 9.22, 16.27], [1.62, 4.84, 16.27], [4.95, 0.16, 16.36], [4.95, 4.53, 16.36], [3.32, 7.03, 17.95], [0.22, 2.34, 17.97], [0.0, 4.69, 17.97], [0.0, 0.0, 17.97], [6.43, 7.03, 17.97], [3.33, 2.34, 17.99], [1.71, 9.22, 19.58], [1.71, 4.84, 19.58], [5.03, 0.16, 19.67], [5.03, 4.53, 19.67], [0.0, 7.03, 21.27], [3.11, 2.34, 21.28], [3.33, 4.69, 21.29], [3.33, 0.0, 21.29], [3.54, 7.03, 21.29], [6.65, 2.34, 21.3], [1.62, 9.22, 22.9], [1.62, 4.84, 22.9], [4.95, 0.16, 22.99], [4.95, 4.53, 22.99], [3.36, 7.01, 24.46], [0.18, 2.37, 24.66], [0.03, 4.68, 24.57], [6.64, 0.02, 24.56], [6.44, 7.02, 24.45], [3.33, 2.34, 24.59], [1.85, 9.18, 25.96], [1.82, 4.84, 26.32], [5.06, 0.08, 26.43], [5.15, 4.69, 26.41], [0.12, 7.13, 27.3], [3.22, 2.28, 27.84], [3.5, 4.73, 27.9], [3.1, 9.33, 27.77], [3.48, 7.1, 28.2], [6.63, 2.46, 27.93], [1.09, 0.02, 29.13], [4.37, 4.37, 29.98], [4.44, 2.83, 52.93], [6.51, 1.95, 53.68], [0.74, 2.56, 51.46], [3.01, 1.83, 51.29], [4.1, 2.59, 49.26], [6.38, 1.85, 49.32], [0.75, 2.57, 47.24], [3.02, 1.82, 47.24], [4.08, 2.58, 45.19], [6.35, 1.84, 45.18], [0.75, 2.57, 43.13], [3.02, 1.82, 43.13], [4.08, 2.58, 41.08], [6.35, 1.84, 41.07], [0.75, 2.57, 39.02], [3.02, 1.82, 39.02], [4.08, 2.58, 36.97], [6.35, 1.84, 36.97], [0.69, 2.54, 34.83], [2.97, 1.82, 34.94], [4.05, 2.68, 32.96], [6.32, 1.9, 32.64], [0.68, 2.75, 30.4], [3.0, 1.85, 30.78], [2.23, 5.95, 52.93], [4.3, 5.07, 53.68], [5.17, 5.69, 51.46], [0.8, 4.95, 51.29], [1.88, 5.71, 49.26], [4.16, 4.98, 49.32], [5.19, 5.69, 47.24], [0.8, 4.94, 47.24], [1.86, 5.7, 45.19], [4.13, 4.97, 45.18], [5.19, 5.69, 43.13], [0.8, 4.94, 43.13], [1.86, 5.7, 41.08], [4.13, 4.97, 41.07], [5.19, 5.69, 39.02], [0.8, 4.94, 39.02], [1.86, 5.7, 36.97], [4.13, 4.97, 36.97], [5.2, 5.69, 34.91], [0.79, 4.92, 34.96], [2.01, 5.63, 33.02], [4.32, 5.06, 32.79], [0.13, 6.4, 29.49], [1.44, 4.99, 30.78], [0.01, 9.08, 52.93], [2.08, 8.2, 53.68], [2.96, 8.81, 51.46], [5.23, 8.08, 51.29], [6.32, 8.84, 49.26], [1.95, 8.1, 49.32], [2.97, 8.82, 47.24], [5.23, 8.07, 47.24], [6.3, 8.83, 45.19], [1.91, 8.09, 45.18], [2.97, 8.82, 43.13], [5.23, 8.07, 43.13], [6.3, 8.83, 41.08], [1.91, 8.09, 41.07], [2.97, 8.82, 39.02], [5.23, 8.07, 39.02], [6.3, 8.83, 36.97], [1.91, 8.09, 36.97], [2.98, 8.82, 34.95], [5.25, 8.08, 34.9], [6.24, 8.87, 32.8], [1.87, 8.04, 32.93], [3.47, 9.02, 31.48], [5.41, 8.1, 30.55]], "relaxed_positions_A": [[0.98, 4.7, 6.8], [5.63, 0.01, 6.82], [6.6, 7.0, 8.22], [3.2, 2.33, 7.97], [3.0, 4.68, 7.96], [3.62, 9.36, 7.98], [3.45, 7.0, 7.97], [0.02, 2.32, 8.23], [1.6, 9.25, 9.49], [1.73, 4.81, 9.84], [4.89, 0.12, 9.87], [5.02, 4.56, 9.54], [3.32, 7.05, 11.34], [0.2, 2.34, 11.36], [6.64, 4.68, 11.38], [0.02, 9.37, 11.37], [6.45, 7.03, 11.36], [3.34, 2.37, 11.37], [1.71, 9.22, 12.95], [1.71, 4.84, 12.95], [5.03, 0.16, 13.04], [5.03, 4.53, 13.04], [0.0, 7.03, 14.64], [3.11, 2.34, 14.65], [3.33, 4.69, 14.65], [3.33, 0.0, 14.65], [3.54, 7.03, 14.66], [6.65, 2.34, 14.67], [1.62, 9.22, 16.27], [1.62, 4.84, 16.27], [4.95, 0.16, 16.36], [4.95, 4.53, 16.36], [3.32, 7.03, 17.95], [0.22, 2.34, 17.97], [0.0, 4.69, 17.97], [0.0, 0.0, 17.97], [6.43, 7.03, 17.97], [3.33, 2.34, 17.99], [1.71, 9.22, 19.58], [1.71, 4.84, 19.58], [5.03, 0.16, 19.67], [5.03, 4.53, 19.67], [0.0, 7.03, 21.27], [3.11, 2.34, 21.28], [3.33, 4.69, 21.29], [3.33, 0.0, 21.29], [3.54, 7.03, 21.29], [6.65, 2.34, 21.3], [1.62, 9.22, 22.9], [1.62, 4.84, 22.9], [4.95, 0.16, 22.99], [4.95, 4.53, 22.99], [3.36, 7.0, 24.52], [0.17, 2.36, 24.63], [0.02, 4.67, 24.58], [6.64, 0.02, 24.56], [6.45, 7.01, 24.45], [3.34, 2.34, 24.63], [1.82, 9.21, 25.99], [1.78, 4.81, 26.35], [5.04, 0.08, 26.41], [5.1, 4.66, 26.39], [0.1, 7.14, 27.33], [3.22, 2.27, 27.87], [3.48, 4.72, 27.91], [3.07, 9.32, 27.79], [3.47, 7.08, 28.15], [6.61, 2.44, 27.96], [1.09, 0.0, 29.17], [4.34, 4.38, 30.01], [4.43, 2.84, 52.98], [6.5, 1.96, 53.73], [0.73, 2.57, 51.52], [3.0, 1.83, 51.34], [4.09, 2.59, 49.31], [6.37, 1.86, 49.38], [0.75, 2.57, 47.29], [3.01, 1.83, 47.29], [4.07, 2.59, 45.24], [6.34, 1.85, 45.24], [0.75, 2.57, 43.18], [3.01, 1.83, 43.18], [4.07, 2.59, 41.13], [6.34, 1.85, 41.13], [0.75, 2.57, 39.07], [3.01, 1.83, 39.07], [4.07, 2.59, 37.02], [6.34, 1.85, 37.02], [0.68, 2.55, 34.87], [2.97, 1.84, 34.98], [4.03, 2.69, 32.98], [6.32, 1.93, 32.66], [0.67, 2.77, 30.39], [2.98, 1.87, 30.82], [2.22, 5.96, 52.98], [4.29, 5.08, 53.73], [5.17, 5.7, 51.52], [0.79, 4.96, 51.34], [1.88, 5.72, 49.31], [4.16, 4.99, 49.38], [5.18, 5.7, 47.29], [0.79, 4.95, 47.29], [1.85, 5.71, 45.24], [4.12, 4.97, 45.24], [5.18, 5.7, 43.18], [0.79, 4.95, 43.18], [1.85, 5.71, 41.13], [4.12, 4.97, 41.13], [5.18, 5.7, 39.07], [0.79, 4.95, 39.07], [1.85, 5.71, 37.02], [4.12, 4.97, 37.02], [5.19, 5.69, 34.95], [0.79, 4.94, 35.0], [1.99, 5.65, 33.04], [4.3, 5.08, 32.83], [0.06, 6.38, 29.49], [1.41, 5.01, 30.79], [-0.0, 9.09, 52.98], [2.07, 8.21, 53.73], [2.95, 8.82, 51.52], [5.22, 8.08, 51.34], [6.31, 8.84, 49.31], [1.94, 8.11, 49.38], [2.96, 8.82, 47.29], [5.22, 8.08, 47.29], [6.29, 8.84, 45.24], [1.91, 8.1, 45.24], [2.96, 8.82, 43.18], [5.22, 8.08, 43.18], [6.29, 8.84, 41.13], [1.91, 8.1, 41.13], [2.96, 8.82, 39.07], [5.22, 8.08, 39.07], [6.29, 8.84, 37.02], [1.91, 8.1, 37.02], [2.97, 8.84, 34.99], [5.25, 8.1, 34.94], [6.24, 8.89, 32.84], [1.87, 8.06, 32.95], [3.5, 9.05, 31.51], [5.4, 8.09, 30.58]], "largest_force_eV_per_A": 0.013}, "notes_on_the_results": {"warnings": ["Ca₃SiO's bare levels, and so the dipole, are those of its partly filled plane, and may be far from a real surface's. So may the line-up, where the crystals hardly bond.", "The joined cell has rearranged, moving an atom of Al in AlGaAs₂ by 2.2 Å, and another search could end elsewhere."]}, "run_times": ["structure search with the learned potential PET-MAD and D3 (142 atoms): 535 s on 16 vCPUs (AMD EPYC).", "r²SCAN+rVV10 potentials and edges of a bulk crystal in our DFT code, 2 runs (4 to 20 atoms): 6 to 7 s each on 16 vCPUs (AMD EPYC, Intel Xeon).", "HSE06 band edges of a bulk crystal in our DFT code (20 atoms): 9 s on 60 vCPUs (AMD EPYC).", "HSE06 band edges of a bulk crystal in our DFT code (4 atoms): 9 s on 16 vCPUs (AMD EPYC).", "r²SCAN+rVV10 relaxation of a slab in our DFT code, 5 runs (72 to 142 atoms): 100 to 1,683 s each on 16 vCPUs (Intel Xeon).", "r²SCAN+rVV10 single point of a slab in our DFT code, 5 runs (72 to 142 atoms): 70 to 311 s each on 16 vCPUs (Intel Xeon).", "r²SCAN+rVV10 relaxation of a slab in our DFT code, 2 runs (70 atoms): 280 to 370 s each on 16 vCPUs (AMD EPYC, Intel Xeon).", "r²SCAN+rVV10 single point of a slab in our DFT code, 2 runs (70 atoms): 180 to 228 s each on 16 vCPUs (Intel Xeon)."]}